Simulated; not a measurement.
{"series": "One layer of H-MoTe₂ on one polar layer", "what_changes": "the polar layer, and with it that layer's strain", "about": "These values are gathered from the members' own records, and the series may have further members that aren't given here. A pair of members is compared in the methods that have both. The methods disagree on it if two put it in opposite orders, each by more than any stated margin, and it's otherwise too close to tell if one is within that margin. Signs are counted likewise. A percentage is null where the mean size is within the margin. Agreement between methods doesn't show that they're right.", "quantities": [{"quantity": "the change in energy as the polar layer's dipole turns towards the semiconductor, in meV/Å²", "methods_and_checks": ["Plane-wave PAW DFT in VASP, for free-standing layers with static nuclei, each in its method's own structure. Any values in HSE06 or the RPA are instead single points on the r²SCAN+rVV10 structures. Each layer's type of structure is assumed, and it may never have been made in that form. These junctions weren't checked against measurements."], "members": [{"member": "CuBiP₂S₆, strained by −2%", "note": "Its own record lists a doubt.", "r²SCAN+rVV10": -1.41, "rev-vdW-DF2": -0.93, "optB86b-vdW": -0.92, "HSE06-D3(BJ)": -3.48}, {"member": "CuInP₂S₆, strained by +0.63%", "r²SCAN+rVV10": -2.02, "rev-vdW-DF2": -1.49, "optB86b-vdW": -1.45}, {"member": "α-In₂Se₃, strained by +1.38%", "note": "In r²SCAN+rVV10, rev-vdW-DF2 and optB86b-vdW a gap is under 0.15 eV, or closed. So small a gap is rough, since the k-mesh and the smearing can move it by a few hundredths of an eV or more. Its own record lists a doubt.", "r²SCAN+rVV10": 1.26, "rev-vdW-DF2": 1.73, "optB86b-vdW": 1.61}, {"r²SCAN+rVV10": 1.31, "rev-vdW-DF2": 1.93, "optB86b-vdW": 1.76, "HSE06-D3(BJ)": 1.95}, {"member": "α-In₂Se₃-type Ga₂Te₃, strained by −0.24%", "note": "In rev-vdW-DF2 and optB86b-vdW a gap is under 0.15 eV, or closed. So small a gap is rough, since the k-mesh and the smearing can move it by a few hundredths of an eV or more. Its own record lists a doubt.", "r²SCAN+rVV10": 1.26, "rev-vdW-DF2": 1.58, "optB86b-vdW": 1.49, "HSE06-D3(BJ)": 2.07}], "agreement": {"all methods": {"on_each_member's_sign": {"agree": 5, "disagree": 0}, "on_each_pair's_order": {"agree": 7, "disagree": 1, "too_close_to_tell": 2}}, "rev-vdW-DF2 against r²SCAN+rVV10": {"on_each_member's_sign": {"agree": 5, "disagree": 0}, "on_each_pair's_order": {"agree": 7, "disagree": 0, "too_close_to_tell": 3}, "mean_difference": 0.484, "mean_absolute_difference_as_percent_of_the_mean_size": 33.3, "mean_absolute_difference_in_changes_between_members_as_percent_of_their_mean_size": 7.1}, "optB86b-vdW against r²SCAN+rVV10": {"on_each_member's_sign": {"agree": 5, "disagree": 0}, "on_each_pair's_order": {"agree": 7, "disagree": 0, "too_close_to_tell": 3}, "mean_difference": 0.418, "mean_absolute_difference_as_percent_of_the_mean_size": 28.8, "mean_absolute_difference_in_changes_between_members_as_percent_of_their_mean_size": 8.8}, "HSE06-D3(BJ) against r²SCAN+rVV10": {"on_each_member's_sign": {"agree": 3, "disagree": 0}, "on_each_pair's_order": {"agree": 2, "disagree": 0, "too_close_to_tell": 1}, "mean_difference": -0.207, "mean_absolute_difference_as_percent_of_the_mean_size": 88.4, "mean_absolute_difference_in_changes_between_members_as_percent_of_their_mean_size": 105.9}}}, {"quantity": "the change in the potential's step as the polar layer's dipole turns towards the semiconductor, in V", "methods_and_checks": ["Plane-wave PAW DFT in VASP, for free-standing layers with static nuclei, each in its method's own structure. Any values in HSE06 or the RPA are instead single points on the r²SCAN+rVV10 structures. Each layer's type of structure is assumed, and it may never have been made in that form. These junctions weren't checked against measurements."], "members": [{"member": "CuBiP₂S₆, strained by −2%", "note": "Its own record lists a doubt.", "r²SCAN+rVV10": 0.618, "rev-vdW-DF2": 0.575, "optB86b-vdW": 0.567, "HSE06-D3(BJ)": 0.632}, {"member": "CuInP₂S₆, strained by +0.63%", "r²SCAN+rVV10": 1.071, "rev-vdW-DF2": 0.904, "optB86b-vdW": 0.901, "HSE06-D3(BJ)": 1.104}, {"member": "α-In₂Se₃, strained by +1.38%", "note": "In r²SCAN+rVV10, rev-vdW-DF2 and optB86b-vdW a gap is under 0.15 eV, or closed. So small a gap is rough, since the k-mesh and the smearing can move it by a few hundredths of an eV or more. Its own record lists a doubt.", "r²SCAN+rVV10": 2.312, "rev-vdW-DF2": 1.922, "optB86b-vdW": 1.948}, {"r²SCAN+rVV10": 3.095, "rev-vdW-DF2": 2.673, "optB86b-vdW": 2.705, "HSE06-D3(BJ)": 3.305}, {"member": "α-In₂Se₃-type Ga₂Te₃, strained by −0.24%", "note": "In rev-vdW-DF2 and optB86b-vdW a gap is under 0.15 eV, or closed. So small a gap is rough, since the k-mesh and the smearing can move it by a few hundredths of an eV or more. Its own record lists a doubt.", "r²SCAN+rVV10": 1.615, "rev-vdW-DF2": 1.289, "optB86b-vdW": 1.317, "HSE06-D3(BJ)": 1.717}], "agreement": {"margin": 0.01, "all methods": {"on_each_member's_sign": {"agree": 5, "disagree": 0}, "on_each_pair's_order": {"agree": 10, "disagree": 0}}, "rev-vdW-DF2 against r²SCAN+rVV10": {"on_each_member's_sign": {"agree": 5, "disagree": 0}, "on_each_pair's_order": {"agree": 10, "disagree": 0}, "mean_difference": -0.27, "mean_absolute_difference_as_percent_of_the_mean_size": 15.5, "mean_absolute_difference_in_changes_between_members_as_percent_of_their_mean_size": 15.8}, "optB86b-vdW against r²SCAN+rVV10": {"on_each_member's_sign": {"agree": 5, "disagree": 0}, "on_each_pair's_order": {"agree": 10, "disagree": 0}, "mean_difference": -0.255, "mean_absolute_difference_as_percent_of_the_mean_size": 14.6, "mean_absolute_difference_in_changes_between_members_as_percent_of_their_mean_size": 14.1}, "HSE06-D3(BJ) against r²SCAN+rVV10": {"on_each_member's_sign": {"agree": 4, "disagree": 0}, "on_each_pair's_order": {"agree": 6, "disagree": 0}, "mean_difference": 0.0898, "mean_absolute_difference_as_percent_of_the_mean_size": 5.6, "mean_absolute_difference_in_changes_between_members_as_percent_of_their_mean_size": 8.2}}}, {"quantity": "the rise of the mean electrostatic potential at the semiconductor's atoms against the polar layer's as the polar layer's dipole turns towards the semiconductor, in V", "methods_and_checks": ["Plane-wave PAW DFT in VASP, for free-standing layers with static nuclei, each in its method's own structure. Any values in HSE06 or the RPA are instead single points on the r²SCAN+rVV10 structures. Each layer's type of structure is assumed, and it may never have been made in that form. These junctions weren't checked against measurements."], "members": [{"member": "CuBiP₂S₆, strained by −2%", "note": "Its own record lists a doubt.", "r²SCAN+rVV10": 0.346, "rev-vdW-DF2": 0.317, "optB86b-vdW": 0.309, "HSE06": 0.358}, {"member": "CuInP₂S₆, strained by +0.63%", "r²SCAN+rVV10": 0.589, "rev-vdW-DF2": 0.492, "rev-vdW-DF2 with spin–orbit coupling": 0.485, "optB86b-vdW": 0.489, "HSE06": 0.613}, {"member": "α-In₂Se₃, strained by +1.38%", "note": "In r²SCAN+rVV10, rev-vdW-DF2 and optB86b-vdW a gap is under 0.15 eV, or closed. So small a gap is rough, since the k-mesh and the smearing can move it by a few hundredths of an eV or more. Its own record lists a doubt.", "r²SCAN+rVV10": 1.015, "rev-vdW-DF2": 0.814, "optB86b-vdW": 0.829}, {"r²SCAN+rVV10": 1.462, "rev-vdW-DF2": 1.214, "rev-vdW-DF2 with spin–orbit coupling": 1.197, "optB86b-vdW": 1.233, "HSE06": 1.596}, {"member": "α-In₂Se₃-type Ga₂Te₃, strained by −0.24%", "note": "In rev-vdW-DF2 and optB86b-vdW a gap is under 0.15 eV, or closed. So small a gap is rough, since the k-mesh and the smearing can move it by a few hundredths of an eV or more. Its own record lists a doubt.", "r²SCAN+rVV10": 0.741, "rev-vdW-DF2": 0.554, "optB86b-vdW": 0.571, "HSE06": 0.814}], "agreement": {"margin": 0.01, "all methods": {"on_each_member's_sign": {"agree": 5, "disagree": 0}, "on_each_pair's_order": {"agree": 10, "disagree": 0}}, "rev-vdW-DF2 against r²SCAN+rVV10": {"on_each_member's_sign": {"agree": 5, "disagree": 0}, "on_each_pair's_order": {"agree": 10, "disagree": 0}, "mean_difference": -0.152, "mean_absolute_difference_as_percent_of_the_mean_size": 18.3, "mean_absolute_difference_in_changes_between_members_as_percent_of_their_mean_size": 20.4}, "optB86b-vdW against r²SCAN+rVV10": {"on_each_member's_sign": {"agree": 5, "disagree": 0}, "on_each_pair's_order": {"agree": 10, "disagree": 0}, "mean_difference": -0.144, "mean_absolute_difference_as_percent_of_the_mean_size": 17.4, "mean_absolute_difference_in_changes_between_members_as_percent_of_their_mean_size": 17.7}, "HSE06 against r²SCAN+rVV10": {"on_each_member's_sign": {"agree": 4, "disagree": 0}, "on_each_pair's_order": {"agree": 6, "disagree": 0}, "mean_difference": 0.0608, "mean_absolute_difference_as_percent_of_the_mean_size": 7.7, "mean_absolute_difference_in_changes_between_members_as_percent_of_their_mean_size": 11.9}, "rev-vdW-DF2 with spin–orbit coupling against r²SCAN+rVV10": {"on_each_member's_sign": {"agree": 2, "disagree": 0}, "on_each_pair's_order": {"agree": 1, "disagree": 0}, "mean_difference": -0.184, "mean_absolute_difference_as_percent_of_the_mean_size": 18.0, "mean_absolute_difference_in_changes_between_members_as_percent_of_their_mean_size": 18.4}}}, {"quantity": "the rise of the semiconductor's valence edge against the polar layer's as the polar layer's dipole turns towards the semiconductor, in eV", "methods_and_checks": ["Plane-wave PAW DFT in VASP, for free-standing layers with static nuclei, each in its method's own structure. Any values in HSE06 or the RPA are instead single points on the r²SCAN+rVV10 structures. Each layer's type of structure is assumed, and it may never have been made in that form. These junctions weren't checked against measurements."], "members": [{"member": "CuBiP₂S₆, strained by −2%", "note": "Its own record lists a doubt.", "r²SCAN+rVV10": -0.305, "rev-vdW-DF2": -0.279, "optB86b-vdW": -0.273, "HSE06": -0.321}, {"member": "CuInP₂S₆, strained by +0.63%", "rev-vdW-DF2": -0.394, "rev-vdW-DF2 with spin–orbit coupling": -0.385, "optB86b-vdW": -0.393, "HSE06": -0.592}, {"member": "α-In₂Se₃, strained by +1.38%", "note": "In r²SCAN+rVV10, rev-vdW-DF2 and optB86b-vdW a gap is under 0.15 eV, or closed. So small a gap is rough, since the k-mesh and the smearing can move it by a few hundredths of an eV or more. Its own record lists a doubt.", "r²SCAN+rVV10": -1.056}, {"r²SCAN+rVV10": -1.477, "rev-vdW-DF2 with spin–orbit coupling": -1.218, "optB86b-vdW": -1.256, "HSE06": -1.611}, {"member": "α-In₂Se₃-type Ga₂Te₃, strained by −0.24%", "note": "In rev-vdW-DF2 and optB86b-vdW a gap is under 0.15 eV, or closed. So small a gap is rough, since the k-mesh and the smearing can move it by a few hundredths of an eV or more. Its own record lists a doubt.", "r²SCAN+rVV10": -0.746, "rev-vdW-DF2": -0.557, "optB86b-vdW": -0.575, "HSE06": -0.823}], "agreement": {"margin": 0.02, "all methods": {"on_each_member's_sign": {"agree": 4, "disagree": 0}, "on_each_pair's_order": {"agree": 6, "disagree": 0}}, "optB86b-vdW against r²SCAN+rVV10": {"on_each_member's_sign": {"agree": 3, "disagree": 0}, "on_each_pair's_order": {"agree": 3, "disagree": 0}, "mean_difference": 0.141, "mean_absolute_difference_as_percent_of_the_mean_size": 16.8, "mean_absolute_difference_in_changes_between_members_as_percent_of_their_mean_size": 16.1}, "HSE06 against r²SCAN+rVV10": {"on_each_member's_sign": {"agree": 3, "disagree": 0}, "on_each_pair's_order": {"agree": 3, "disagree": 0}, "mean_difference": -0.0757, "mean_absolute_difference_as_percent_of_the_mean_size": 9.0, "mean_absolute_difference_in_changes_between_members_as_percent_of_their_mean_size": 10.1}, "rev-vdW-DF2 against r²SCAN+rVV10": {"on_each_member's_sign": {"agree": 2, "disagree": 0}, "on_each_pair's_order": {"agree": 1, "disagree": 0}, "mean_difference": 0.107, "mean_absolute_difference_as_percent_of_the_mean_size": 20.5, "mean_absolute_difference_in_changes_between_members_as_percent_of_their_mean_size": 37.0}}}, {"quantity": "the rise of the semiconductor's conduction edge against the polar layer's as the polar layer's dipole turns towards the semiconductor, in eV", "methods_and_checks": ["Plane-wave PAW DFT in VASP, for free-standing layers with static nuclei, each in its method's own structure. Any values in HSE06 or the RPA are instead single points on the r²SCAN+rVV10 structures. Each layer's type of structure is assumed, and it may never have been made in that form. These junctions weren't checked against measurements."], "members": [{"member": "CuBiP₂S₆, strained by −2%", "note": "Its own record lists a doubt.", "HSE06": -0.323}, {"member": "CuInP₂S₆, strained by +0.63%", "r²SCAN+rVV10": -0.639, "rev-vdW-DF2": -0.552, "rev-vdW-DF2 with spin–orbit coupling": -0.542, "optB86b-vdW": -0.545, "HSE06": -0.666}, {"member": "α-In₂Se₃, strained by +1.38%", "note": "In r²SCAN+rVV10, rev-vdW-DF2 and optB86b-vdW a gap is under 0.15 eV, or closed. So small a gap is rough, since the k-mesh and the smearing can move it by a few hundredths of an eV or more. Its own record lists a doubt.", "r²SCAN+rVV10": -0.991, "optB86b-vdW": -0.847}, {"rev-vdW-DF2": -1.128, "rev-vdW-DF2 with spin–orbit coupling": -1.11, "optB86b-vdW": -1.15}, {"member": "α-In₂Se₃-type Ga₂Te₃, strained by −0.24%", "note": "In rev-vdW-DF2 and optB86b-vdW a gap is under 0.15 eV, or closed. So small a gap is rough, since the k-mesh and the smearing can move it by a few hundredths of an eV or more. Its own record lists a doubt.", "r²SCAN+rVV10": -0.772, "rev-vdW-DF2": -0.589, "optB86b-vdW": -0.604, "HSE06": -0.837}]}, {"quantity": "the gap with the dipole towards the semiconductor, in eV", "methods_and_checks": ["Plane-wave PAW DFT in VASP, for free-standing layers with static nuclei, each in its method's own structure. Any values in HSE06 or the RPA are instead single points on the r²SCAN+rVV10 structures. Each layer's type of structure is assumed, and it may never have been made in that form. These junctions weren't checked against measurements."], "members": [{"member": "CuBiP₂S₆, strained by −2%", "note": "Its own record lists a doubt.", "r²SCAN+rVV10": 1.191, "rev-vdW-DF2": 1.15, "optB86b-vdW": 1.16, "HSE06": 1.538}, {"member": "CuInP₂S₆, strained by +0.63%", "r²SCAN+rVV10": 1.191, "rev-vdW-DF2": 0.953, "rev-vdW-DF2 with spin–orbit coupling": 0.829, "optB86b-vdW": 0.965, "HSE06": 1.538}, {"member": "α-In₂Se₃, strained by +1.38%", "note": "In r²SCAN+rVV10, rev-vdW-DF2 and optB86b-vdW a gap is under 0.15 eV, or closed. So small a gap is rough, since the k-mesh and the smearing can move it by a few hundredths of an eV or more. Its own record lists a doubt.", "r²SCAN+rVV10": 0.92, "rev-vdW-DF2": 0.742, "rev-vdW-DF2 with spin–orbit coupling": 0.624, "optB86b-vdW": 0.76, "HSE06": 1.209}, {"r²SCAN+rVV10": 1.195, "rev-vdW-DF2": 1.157, "rev-vdW-DF2 with spin–orbit coupling": 1.023, "optB86b-vdW": 1.166, "HSE06": 1.528}, {"member": "α-In₂Se₃-type Ga₂Te₃, strained by −0.24%", "note": "In rev-vdW-DF2 and optB86b-vdW a gap is under 0.15 eV, or closed. So small a gap is rough, since the k-mesh and the smearing can move it by a few hundredths of an eV or more. Its own record lists a doubt.", "r²SCAN+rVV10": 0.38, "HSE06": 0.712}]}, {"quantity": "the gap with the dipole away from the semiconductor, in eV", "methods_and_checks": ["Plane-wave PAW DFT in VASP, for free-standing layers with static nuclei, each in its method's own structure. Any values in HSE06 or the RPA are instead single points on the r²SCAN+rVV10 structures. Each layer's type of structure is assumed, and it may never have been made in that form. These junctions weren't checked against measurements."], "members": [{"member": "CuBiP₂S₆, strained by −2%", "note": "Its own record lists a doubt.", "r²SCAN+rVV10": 1.105, "rev-vdW-DF2": 0.898, "optB86b-vdW": 0.903, "HSE06": 1.414}, {"member": "CuInP₂S₆, strained by +0.63%", "r²SCAN+rVV10": 0.613, "rev-vdW-DF2": 0.407, "optB86b-vdW": 0.426, "HSE06": 0.964}, {"member": "α-In₂Se₃, strained by +1.38%", "note": "In r²SCAN+rVV10, rev-vdW-DF2 and optB86b-vdW a gap is under 0.15 eV, or closed. So small a gap is rough, since the k-mesh and the smearing can move it by a few hundredths of an eV or more. Its own record lists a doubt.", "r²SCAN+rVV10": -0.068, "rev-vdW-DF2": -0.068, "optB86b-vdW": -0.067}, {"r²SCAN+rVV10": 0.32, "HSE06": 0.604}, {"member": "α-In₂Se₃-type Ga₂Te₃, strained by −0.24%", "note": "In rev-vdW-DF2 and optB86b-vdW a gap is under 0.15 eV, or closed. So small a gap is rough, since the k-mesh and the smearing can move it by a few hundredths of an eV or more. Its own record lists a doubt.", "r²SCAN+rVV10": 0.173, "HSE06": 0.448}]}]}